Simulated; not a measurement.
{"series": "added HBr (1 for each (1×1) cell), on bare (0001) faces of the class: oxide", "what_changes": "the material, and with it the slab's cell and thickness", "about": "These values are gathered from the members' own records, and the series may have further members that aren't given here. A pair of members is compared in the methods that have both. The methods disagree on it if two put it in opposite orders, each by more than any stated margin, and it's otherwise too close to tell if one is within that margin. Signs are counted likewise. A percentage is null where the mean size is within the margin. Agreement between methods doesn't show that they're right.", "quantities": [{"quantity": "the mean energy of HBr(g) → HBr(surface, split or whole), in eV", "methods_and_checks": ["r²SCAN+rVV10, on the lowest structures that a search on learned potentials and DFT's relaxations found. A mean or a change counts from the starting surface. RPBE, rev-vdW-DF2 and HSE06 are single points on the r²SCAN+rVV10 structures and lattice, and of those only rev-vdW-DF2 has dispersion. The cell keeps the untreated lattice, so a modified layer can be strained. Energies have no zero-point, thermal or spin–orbit terms, and none is a barrier. These values haven't been checked against measurements."], "members": [{"member": "bare hexagonal La₂O₃(0001), at 7.5 per nm²", "note": "Back bonds broken in the cell: 35. Added atoms that lie beneath a neighbour, other than H on N, O or a halogen: 4. Atoms other than H, N, O, S and halogens that lie over 1.2 Å from the starting places that they best match: 9 La (up to 4.6 Å; 5 lifted by over 1.5 Å, and at most 3.5). With so many moved, another matching of the atoms could give far fewer broken and new bonds. Still whole: 0 of the 9 HBr. New bonds among the surface's own atoms: 11 La–O.", "r²SCAN+rVV10": -2.3, "RPBE": -1.76, "rev-vdW-DF2": -2.04, "HSE06": -2.2}, {"member": "bare α-Al₂O₃(0001), at 5.1 per nm²", "note": "The added atoms lie on the surface, and break none of its back bonds. Still whole: 0 of the 7 HBr.", "r²SCAN+rVV10": -2.11, "RPBE": -1.56, "rev-vdW-DF2": -1.94, "HSE06": -1.82}], "agreement": {"margin": 0.03, "all methods": {"on_each_member's_sign": {"agree": 2, "disagree": 0}, "on_each_pair's_order": {"agree": 1, "disagree": 0}}, "RPBE against r²SCAN+rVV10": {"on_each_member's_sign": {"agree": 2, "disagree": 0}, "on_each_pair's_order": {"agree": 1, "disagree": 0}, "mean_difference": 0.545, "mean_absolute_difference_as_percent_of_the_mean_size": 24.7, "mean_absolute_difference_in_changes_between_members_as_percent_of_their_mean_size": 5.3}, "rev-vdW-DF2 against r²SCAN+rVV10": {"on_each_member's_sign": {"agree": 2, "disagree": 0}, "on_each_pair's_order": {"agree": 1, "disagree": 0}, "mean_difference": 0.215, "mean_absolute_difference_as_percent_of_the_mean_size": 9.8, "mean_absolute_difference_in_changes_between_members_as_percent_of_their_mean_size": 47.4}, "HSE06 against r²SCAN+rVV10": {"on_each_member's_sign": {"agree": 2, "disagree": 0}, "on_each_pair's_order": {"agree": 1, "disagree": 0}, "mean_difference": 0.195, "mean_absolute_difference_as_percent_of_the_mean_size": 8.8, "mean_absolute_difference_in_changes_between_members_as_percent_of_their_mean_size": 100.0}}}, {"quantity": "the rise of the vacuum level over the slab's inside, in eV", "methods_and_checks": [{"for": ["bare hexagonal La₂O₃(0001), at 7.5 per nm²"], "about": "r²SCAN+rVV10, on the lowest structures that a search on learned potentials and DFT's relaxations found. A mean or a change counts from the starting surface. RPBE, rev-vdW-DF2 and HSE06 are single points on the r²SCAN+rVV10 structures and lattice, and of those only rev-vdW-DF2 has dispersion. The cell keeps the untreated lattice, so a modified layer can be strained. Energies have no zero-point, thermal or spin–orbit terms, and none is a barrier. These values haven't been checked against measurements. A rebuilt layer's shift of levels depends on the structure that its search ended in, which all the methods share. In 76 such layers a second search moved it by a mean 22% (0.24 eV) in r²SCAN+rVV10, and by up to 2 eV, with a change of sign. It moved 78 plain overlayers' shifts by a mean 4%, and seven of those by 0.05 to 0.5 eV."}, {"for": ["bare α-Al₂O₃(0001), at 5.1 per nm²"], "about": "r²SCAN+rVV10, on the lowest structures that a search on learned potentials and DFT's relaxations found. A mean or a change counts from the starting surface. RPBE, rev-vdW-DF2 and HSE06 are single points on the r²SCAN+rVV10 structures and lattice, and of those only rev-vdW-DF2 has dispersion. The cell keeps the untreated lattice, so a modified layer can be strained. Energies have no zero-point, thermal or spin–orbit terms, and none is a barrier. These values haven't been checked against measurements."}], "members": [{"member": "bare hexagonal La₂O₃(0001), at 7.5 per nm²", "r²SCAN+rVV10": 0.7, "RPBE": 0.73, "rev-vdW-DF2": 0.61, "HSE06": 0.69}, {"member": "bare α-Al₂O₃(0001), at 5.1 per nm²", "r²SCAN+rVV10": 2.33, "RPBE": 2.28, "rev-vdW-DF2": 2.12, "HSE06": 2.39}], "agreement": {"margin": 0.03, "all methods": {"on_each_member's_sign": {"agree": 2, "disagree": 0}, "on_each_pair's_order": {"agree": 1, "disagree": 0}}, "RPBE against r²SCAN+rVV10": {"on_each_member's_sign": {"agree": 2, "disagree": 0}, "on_each_pair's_order": {"agree": 1, "disagree": 0}, "mean_difference": -0.01, "mean_absolute_difference_as_percent_of_the_mean_size": 2.6, "mean_absolute_difference_in_changes_between_members_as_percent_of_their_mean_size": 4.9}, "rev-vdW-DF2 against r²SCAN+rVV10": {"on_each_member's_sign": {"agree": 2, "disagree": 0}, "on_each_pair's_order": {"agree": 1, "disagree": 0}, "mean_difference": -0.15, "mean_absolute_difference_as_percent_of_the_mean_size": 9.9, "mean_absolute_difference_in_changes_between_members_as_percent_of_their_mean_size": 7.4}, "HSE06 against r²SCAN+rVV10": {"on_each_member's_sign": {"agree": 2, "disagree": 0}, "on_each_pair's_order": {"agree": 1, "disagree": 0}, "mean_difference": 0.025, "mean_absolute_difference_as_percent_of_the_mean_size": 2.3, "mean_absolute_difference_in_changes_between_members_as_percent_of_their_mean_size": 4.3}}}]}